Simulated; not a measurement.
{"formula": "Na2SeS3", "space_group": "P2_1/c", "property": "orbital make-up of the electronic states", "method": {"name": "r²SCAN, with Löwdin's projections of the states", "program": "our DFT code", "known_error": "In our tests on 61 crystals, our DFT code and VASP agreed within 0.05 eV on a centre and 1 point on a share nine times in ten, but another choice of orbitals often changes a share by 10 to 60% of itself, and typically moves a centre by 0.1 eV, or by 0.3 for an early metal's d and 0.7 for a metal's p."}, "notes": ["Our DFT code projects the states on free atoms' orbitals, made orthogonal by Löwdin's method, and our own script averages over energy, so counts and shares are approximate.", "A shell's centre is the mean energy of the middle 80% of its filled states, over all its element's atoms, and its marks are the means around their 10% and 90% points. Its count includes its share of the bonds, so a formally empty shell has one too.", "Energies are from the valence-band top, and states are counted down to −17 eV. A shell may have gaps between its marks, so its centre is a mean and needn't be a level. Weight in a distant band can pull a mark far out, and the centre too.", "The shares of the highest filled and the lowest empty state are means over any states that are degenerate with them. Those within 0.3 eV can differ, since a flatter band nearby can outweigh that state.", "The rest of the states lies in shells that aren't named, such as most elements' outer s, or in no orbital, as between the atoms. Most metals' empty p shells aren't projected on, so their neighbours' counts and shares take in part of that weight.", "These states are calculated without spin–orbit coupling, which would split Se 4p.", "The remaining notes are on the crystal's structure and ground state.", "The gap in r²SCAN is typically 20 to 30% too narrow, by our tests."], "values": {"filled_shells": {"Se 4p": {"electrons_per_atom": 3.5, "centre_eV": null, "lower_mark_eV": null, "upper_mark_eV": -2.7}, "S 3p": {"electrons_per_atom": 4.8, "centre_eV": -1.49, "lower_mark_eV": -4.7, "upper_mark_eV": -0.2}}, "shares_within_0.3_eV_of_the_valence_band_top_percent": {"S 3p": 93, "Se 4p": 4, "the rest": 4}, "shares_within_0.3_eV_of_the_conduction_band_bottom_percent": {"S 3p": 54, "Se 4p": 26, "the rest": 21}, "shares_of_the_highest_filled_state_percent": {"S 3p": 85, "Se 4p": 8, "the rest": 7}, "shares_of_the_lowest_empty_state_percent": {"S 3p": 53, "Se 4p": 26, "the rest": 22}}, "structure": {"cell": {"a": 5.736, "b": 11.911, "c": 8.496, "beta": 94.55}, "sites": [["Na", "4e", 0.2348, 0.2348, 0.1232], ["Na", "4e", 0.2566, 0.5833, 0.1369], ["Se", "4e", 0.1898, 0.5908, 0.7031], ["S", "4e", 0.1901, 0.0955, 0.8528], ["S", "4e", 0.2448, 0.0595, 0.3513], ["S", "4e", 0.2619, 0.7322, 0.8692]], "relaxed_in": "r²SCAN", "starting_structure": "a guess, made by putting other elements into another crystal's structure, and relaxing or resizing it with learned potentials"}, "ground_state": {"method": "r²SCAN", "program": "our DFT code", "energy_above_hull_meV_per_atom": 0, "magnetic_order": "none"}, "notes_on_the_results": {"notes": ["Part of Se 4p lies far down, among the s bands, which pull its lower mark down to −12.0 eV, and can pull its centre too, which comes out at −5.25 eV, so neither is given as a value."]}, "run_times": {"this_property": ["Our DFT code, r²SCAN single point with density of states (24 atoms, 45 k-points, 350-point k-mesh for the density of states): 96 s on 16 vCPUs (Intel Xeon)."]}}